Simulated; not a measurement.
{"formula": "InTe", "space_group": "P-6m2", "property": "orbital make-up of the electronic states", "method": {"name": "r²SCAN+rVV10, with Löwdin's projections of the states", "program": "our DFT code", "known_error": "In our tests on 61 crystals, our DFT code and VASP agreed within 0.05 eV on a centre and 1 point on a share nine times in ten, but another choice of orbitals often changes a share by 10 to 60% of itself, and typically moves a centre by 0.1 eV, or by 0.3 for an early metal's d and 0.7 for a metal's p."}, "notes": ["Our DFT code projects the states on free atoms' orbitals, made orthogonal by Löwdin's method, and our own script averages over energy, so counts and shares are approximate.", "A shell's centre is the mean energy of the middle 80% of its filled states, over all its element's atoms, and its marks are the means around their 10% and 90% points. Its count includes its share of the bonds, so a formally empty shell has one too.", "Energies are from the valence-band top, and states are counted down to −17 eV. A shell may have gaps between its marks, so its centre is a mean and needn't be a level. Weight in a distant band can pull a mark far out, and the centre too.", "The shares of the highest filled and the lowest empty state are means over any states that are degenerate with them. Those within 0.3 eV can differ, since a flatter band nearby can outweigh that state.", "The rest of the states lies in shells that aren't named, such as most elements' outer s, or in no orbital, as between the atoms.", "These states are calculated without spin–orbit coupling, which would split In 5p and Te 5p.", "The remaining notes are on the crystal's structure and ground state.", "Without spin–orbit coupling, a narrow gap in r²SCAN+rVV10 of a compound of Sb, Te, Hg or Tl can be too wide as well as too narrow."], "structure": {"cell": {"a": 4.312, "c": 17.774}, "sites": [["In", "2g", 0, 0, 0.0782], ["In", "2h", "1/3", "2/3", 0.4218], ["Te", "2g", 0, 0, 0.3443], ["Te", "2i", "2/3", "1/3", 0.1558]], "relaxed_in": "r²SCAN+rVV10", "starting_structure": "a guess, made by putting other elements into another crystal's structure, and relaxing or resizing it with learned potentials"}, "values": {"filled_shells": {"In 5s": {"electrons_per_atom": 1.2, "centre_eV": -5.99, "lower_mark_eV": -9.9, "upper_mark_eV": -3.1}, "In 5p": {"electrons_per_atom": 1.8, "centre_eV": null, "lower_mark_eV": null, "upper_mark_eV": -1.5}, "Te 5s": {"electrons_per_atom": 1.7, "centre_eV": -11.33, "lower_mark_eV": -12.2, "upper_mark_eV": -7.5}, "Te 5p": {"electrons_per_atom": 4.3, "centre_eV": -2.8, "lower_mark_eV": -5.6, "upper_mark_eV": -1.4}}, "shares_within_0.3_eV_of_the_valence_band_top_percent": {"Te 5p": 71, "In 5p": 20, "In 5s": 5, "Te 5s": 2, "the rest": 2}, "shares_within_0.3_eV_of_the_conduction_band_bottom_percent": {"In 5s": 42, "Te 5p": 35, "In 5p": 12, "Te 5s": 4, "the rest": 7}, "shares_of_the_highest_filled_state_percent": {"Te 5p": 72, "In 5p": 21, "In 5s": 3, "Te 5s": 2, "the rest": 2}, "shares_of_the_lowest_empty_state_percent": {"In 5s": 40, "Te 5p": 23, "Te 5s": 21, "In 5p": 14, "the rest": 1}}, "ground_state": {"method": "r²SCAN+rVV10", "program": "our DFT code", "energy_above_hull_meV_per_atom": 0, "magnetic_order": "none"}, "notes_on_the_results": {"notes": ["Part of In 5p lies far down, among the s bands, which pull its lower mark down to −11.4 eV, and can pull its centre too, which comes out at −4.04 eV, so neither is given as a value."]}, "run_times": {"this_property": ["Our DFT code, r²SCAN+rVV10 single point with density of states (8 atoms, 192 k-points, 900-point k-mesh for the density of states): 21 s on 16 vCPUs (AMD EPYC)."]}}